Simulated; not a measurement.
{"formula": "LaInPO", "space_group": "R-3m", "property": "dielectric response", "method": {"name": "r²SCAN perturbation theory, at 0 K", "program": "dft", "known_error": "In our tests against measurements, in r²SCAN, electronic permittivities of main-group and closed-shell compounds were typically 4% too high (65 crystals), and static ones under 20 were 4% off (85, mostly measured at room temperature)."}, "notes": ["The indices and the reflectance, at normal incidence, hold well below the gap and above the vibrations, and the polarisability is by Clausius and Mossotti's relation. A single permittivity is a mean over directions, and the single index and the reflectance follow from the mean electronic permittivity. The principal indices are listed lowest first, and the birefringence is their spread.", "Tensors have x along a and y in the plane of a and b, and a Born tensor is that of the atom at its site's listed position, with a row for each direction of the field.", "The listed frequencies are harmonic, at Γ and transverse, with each degenerate set given once. Stability away from Γ wasn't calculated.", "The remaining notes are on the crystal's structure and ground state.", "The gap in r²SCAN is typically 20 to 30% too narrow, by our tests."], "caution": "Some of these results are doubtful; see the notes after them.", "values": {"static_permittivity": 18.7, "electronic_permittivity": 8.24, "ionic_permittivity": 10.4, "refractive_index": 2.87, "principal_refractive_indices": [2.852, 2.88, 2.88], "birefringence": 0.028, "reflectance_below_the_gap": 0.234, "electronic_polarisability_Å3_per_formula_unit": 14.9, "static_permittivity_tensor": [[17.5, 0, 0], [0, 17.5, 0], [0, 0, 21.1]], "electronic_permittivity_tensor": [[8.29, 0, 0], [0, 8.29, 0], [0, 0, 8.13]], "born_charges_e": [{"site": "La", "mean": 4.68, "tensor": [[4.0, 0, 0], [0, 4.0, 0], [0, 0, 6.03]]}, {"site": "In", "mean": 1.96, "tensor": [[2.33, 0, 0], [0, 2.33, 0], [0, 0, 1.23]]}, {"site": "P", "mean": -3.09, "tensor": [[-3.3, 0, 0], [0, -3.3, 0], [0, 0, -2.68]]}, {"site": "O", "mean": -3.55, "tensor": [[-3.02, 0, 0], [0, -3.02, 0], [0, 0, -4.59]]}], "infrared_active_frequencies_cm-1": [73, 109, 225, 256, 288, 423], "permittivity_that_each_adds": [0.27, 0.39, 2.9, 4.78, 1.06, 1.04], "other_optical_frequencies_cm-1": [58, 100, 148, 196, 258, 293, 340, 379], "highest_polar_longitudinal_frequency_cm-1": 521}, "structure": {"cell": {"a": 4.064, "c": 36.991}, "sites": [["La", "6c", 0, 0, 0.2077], ["In", "6c", 0, 0, 0.0377], ["P", "6c", 0, 0, 0.4022], ["O", "6c", 0, 0, 0.1428]], "relaxed_in": "r²SCAN", "starting_structure": "a guess, made by putting other elements into another crystal's structure, and relaxing or resizing it with learned potentials"}, "ground_state": {"method": "r²SCAN", "program": "dft", "energy_above_hull_meV_per_atom": 0, "magnetic_order": "none"}, "notes_on_the_results": {"notes": ["The k-mesh may be coarse for the vibrations. It wasn't refined further, since a small error in their forces would change the static permittivity by under 4%.", "Of the 10.4 that the ions add to the mean permittivity, 4.78 comes from the vibration at 256 cm⁻¹ (kinetic energy 70% P, 13% O and 12% In), 2.90 from that at 225 cm⁻¹ (75% P and 13% In) and 1.06 from that at 288 cm⁻¹ (78% O and 15% P). The lowest vibration that adds 0.1 or more is at 73 cm⁻¹ (48% In and 44% La), and adds 0.27. The polar vibrations' mean frequency, weighted by what each adds and taken over inverse squares, is 213 cm⁻¹.", "The lowest optical vibration's kinetic energy is 78% In and 12% P, and the highest one's 83% O and 10% P.", "The structure's symmetry forbids piezoelectricity."]}, "run_times": {"this_property": ["r²SCAN DFPT Γ-point phonons, permittivity and Born charges with their ground state (8 atoms, 100 k-points, further k-points of its own for the field's response): 24 s on 16 vCPUs (AMD EPYC)."]}}